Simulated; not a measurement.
{"material": "Pm-3m SrTiO₃(100) on P4/nmm SnO(001)", "family": "junctions of semiconductors and insulators", "design": {"substrate": "SnO", "film": "SrTiO3", "fit": 1}, "method": "One abrupt interface between two stoichiometric slabs in vacuum, at 0 K, with the film strained to the substrate. Indices are on the axes of each space group's standard setting. Each crystal was relaxed beforehand in r²SCAN+rVV10 in VASP. The learned potential PET-MAD ranked its faces and endings, and with D3 chose the arrangement, and but for magnetic metals and some other magnets set the film's thinning and inner displacements and each slab's far face, which DFT holds as they are. r²SCAN+rVV10 in our DFT code (PAW, 480 eV, dipole correction) relaxed up to 6 Å on each side of the interface, and the same atoms of each slab alone, for up to three pairs of endings. The values are those of the pair with the highest work of separation less the cost of its two cuts, which is the potential's less what the bare slabs gain in DFT. Band edges are those of the unstrained bulk crystals in HSE06, plus any spin–orbit shift from r²SCAN in VASP, lined up by the atoms' potentials in each slab's middle, and followed to the interface along any field there.", "check_against_measurements": {"summary": "The valence offsets were compared with published measurements on 103 pairs, whatever face was measured, and the conduction offsets on 40, many of them derived from measured gaps. They were 0.91 and 0.93 eV off (root mean square). Half of the valence offsets were within 0.38 eV, but 19 missed by over 1 eV, and the worst by 3.9 eV. Sorted afterwards, those with a face that is said to be made neutral by a partly filled plane, or with a warning of a field, did no better than predicting no change, and those with a gap of over 6 eV were about 1.2 eV off. The work and the dipole are unchecked. About a fifth of the library was added after this comparison: most of its magnets, ordered alloys and semimetals, every crystal of over 24 atoms, and those with Pr, Nd or a noble gas.", "properties": {"valence offset": {"bar": "missed, with a mean error in a change of 0.92 eV, against a bar of 0.35 and 1.76 for predicting no change", "least_change_taken_as_resolved": "0.95 eV"}, "conduction offset": {"bar": "missed, with a mean error in a change of 0.70 eV, against a bar of 0.35 and 1.42 for predicting no change", "least_change_taken_as_resolved": "0.95 eV"}}}, "warnings": ["Nothing tests how far the two crystals would react in time, or whether this interface could be grown. Other faces, endings or oxygen contents can give very different values."], "caution": "Some of these results are doubtful; see the notes after them.", "substrate": {"formula": "SnO", "space_group": "P4/nmm", "lattice_lengths_A": [3.797, 3.797, 4.771], "face": "(001)", "cells_in_the_ending": 1, "outer_planes_before_relaxing": "Sn, O₂ at 1.2 Å, Sn at 2.3 Å", "on_the_relaxed_bare_face": "each element's outermost atom lies at a depth of 0.0 Å for Sn and 1.2 Å for O", "hse06_gap_eV": 0.24, "r2scan_rvv10_gap_without_spin_orbit_coupling_eV": -0.01, "spin_orbit_coupling_included": true, "bare_ionisation_energy_eV": 4.37, "bare_electron_affinity_eV": 4.13}, "film": {"formula": "SrTiO3", "space_group": "Pm-3m", "lattice_lengths_A": [3.902, 3.902, 3.902], "face": "(100)", "cells_in_the_ending": 1, "outer_planes_before_relaxing": "TiO₂, SrO at 2.0 Å", "on_the_relaxed_bare_face": "each element's outermost atom lies at a depth of 0.0 Å for O, 0.1 Å for Ti and 1.9 Å for Sr", "note": "The lattice lengths are the unstrained crystal's, and the bare levels the strained film's.", "hse06_gap_eV": 3.34, "r2scan_rvv10_gap_without_spin_orbit_coupling_eV": 2.27, "spin_orbit_coupling_included": true, "bare_ionisation_energy_eV": 7.06, "bare_electron_affinity_eV": 3.73}, "fit": "1 cell of SrTiO₃(100) on 1 of SnO(001), with [001] along [100], in 14.4 Å² and 45 atoms; the film is strained by −2.7% and −2.7% in the plane and +1.9% along its normal", "values": {"valence_offset_eV": -1.83, "conduction_offset_eV": 1.27, "work_of_separation_J_per_m2": 0.55, "shortest_distance_across_A": 3.11, "interface_dipole_eV": 0.86, "alignment": "straddling (type I), with the lower conduction edge in SnO and the higher valence edge in SnO"}, "standard_errors": {"work_of_separation_J_per_m2": 0.08, "valence_offset_eV": 0.61, "conduction_offset_eV": 0.61, "interface_dipole_eV": 0.67, "shortest_distance_across_A": 0.26}, "definitions": {"valence_offset_eV": "The film's valence edge less the substrate's.", "conduction_offset_eV": "The film's conduction edge less the substrate's.", "work_of_separation_J_per_m2": "The energy to part the interface into two relaxed slabs, with the film still strained.", "shortest_distance_across_A": "The shortest distance between an atom of the substrate and one of the film.", "interface_dipole_eV": "How far joining raises the film's levels against the substrate's, from where a common vacuum level puts them.", "standard_errors": "Rough allowances for tied endings, a field in a slab, charge in r²SCAN's bands or a semimetal's gap on the k-mesh. They aren't statistical, and leave out the method's own error."}, "search": ["the learned potential PET-MAD, with D3's dispersion, relaxed 32 placings of 2 pairs of endings, and has a work of separation of 0.55 J/m² for this one", "SnO ends, before relaxing and in one cell of its face, in Sn, O₂ at 1.2 Å, Sn at 2.3 Å", "SrTiO₃ ends, before relaxing and in one cell of its face, in TiO₂, SrO at 2.0 Å"], "other_endings": ["in the same DFT with SrTiO₃ ending in SrO, TiO₂ at 2.0 Å, which ranks 0.17 J/m² behind: valence offset −0.60 eV, conduction offset +2.49 eV, dipole −0.47 eV and work of separation 0.38 J/m², with a bare ionisation energy of 4.50 eV for SrTiO₃ and Sr–Sn nearest across (its joined cell's furthest atom, of Sr, moved 0.18 Å; less sure, for a field in a slab)", "another pair of endings ties with the first, in this ranking or in the potential's alone, so its values could have come first"], "bonding": "shortest distance across 3.11 Å (Ti–Sn, the film's atom first); contacts within 1.17 times their covalent radii and 0.7 Å of both atoms' shortest: Ti–Sn 6.9 per nm² at 3.11 Å", "structure": {"cell_A": [[3.797, 0.0, 0.0], [0.0, 3.797, 0.0], [0.0, 0.0, 56.0]], "symbols": "Sn O O Sn Sn O O Sn Sn O O Sn Sn O O Sn Sn O O Sn Sr O Ti O O Sr O Ti O O Sr O Ti O O Sr O Ti O O Sr O Ti O O", "substrate_atoms": 20, "positions_from_the_learned_potential_A": [[3.79, 1.9, 6.71], [3.79, 0.0, 7.87], [1.89, 1.9, 7.87], [1.89, 0.0, 9.02], [0.0, 1.9, 11.62], [0.0, 0.0, 12.77], [1.9, 1.9, 12.77], [1.9, 0.0, 13.92], [0.0, 1.9, 16.39], [0.0, 0.0, 17.54], [1.9, 1.9, 17.54], [1.9, 0.0, 18.69], [0.0, 1.9, 21.16], [0.0, 0.0, 22.31], [1.9, 1.9, 22.31], [1.9, 0.0, 23.46], [0.0, 1.9, 26.16], [3.8, 0.0, 27.32], [1.9, 1.9, 27.32], [1.9, 3.8, 28.46], [3.79, 1.92, 49.12], [1.88, 0.02, 49.29], [1.89, 0.02, 47.35], [1.88, 1.92, 47.31], [3.78, 0.02, 47.31], [3.78, 1.92, 45.28], [1.88, 0.02, 45.31], [1.88, 0.02, 43.34], [1.88, 1.92, 43.34], [3.78, 0.02, 43.34], [3.78, 1.92, 41.35], [1.88, 0.02, 41.35], [1.88, 0.02, 39.36], [1.88, 1.92, 39.36], [3.78, 0.02, 39.36], [3.78, 1.92, 37.38], [1.88, 0.02, 37.38], [1.88, 0.02, 35.41], [1.89, 1.92, 35.4], [3.79, 0.02, 35.4], [3.77, 1.92, 33.34], [1.89, 0.02, 33.43], [1.87, 0.03, 31.53], [1.9, 1.91, 31.45], [3.79, 0.01, 31.44]], "relaxed_positions_A": [[3.79, 1.9, 6.71], [3.79, 0.0, 7.87], [1.89, 1.9, 7.87], [1.89, 0.0, 9.02], [0.0, 1.9, 11.62], [0.0, 0.0, 12.77], [1.9, 1.9, 12.77], [1.9, 0.0, 13.92], [0.0, 1.9, 16.39], [0.0, 0.0, 17.54], [1.9, 1.9, 17.54], [1.9, 0.0, 18.69], [0.0, 1.9, 21.16], [0.0, 0.0, 22.31], [1.9, 1.9, 22.31], [1.9, 0.0, 23.46], [-0.01, 1.91, 26.05], [3.79, 0.01, 27.2], [1.89, 1.91, 27.2], [1.89, 3.8, 28.35], [3.79, 1.92, 49.06], [1.89, 0.01, 49.23], [1.89, 0.02, 47.29], [1.89, 1.91, 47.25], [3.79, 0.01, 47.25], [3.79, 1.92, 45.22], [1.89, 0.02, 45.25], [1.89, 0.02, 43.28], [1.89, 1.92, 43.28], [3.79, 0.02, 43.28], [3.79, 1.92, 41.3], [1.89, 0.02, 41.3], [1.89, 0.02, 39.31], [1.89, 1.92, 39.31], [3.79, 0.02, 39.31], [3.79, 1.92, 37.32], [1.89, 0.02, 37.32], [1.89, 0.02, 35.35], [1.89, 1.92, 35.34], [3.79, 0.02, 35.34], [3.79, 1.92, 33.27], [1.89, 0.02, 33.35], [1.89, 0.02, 31.46], [1.89, 1.91, 31.37], [3.79, 0.01, 31.37]], "largest_force_eV_per_A": 0.03}, "notes_on_the_results": {"warnings": ["r²SCAN all but closes SnO's gap, so its edges are less sure.", "The slab of SrTiO₃ carries a field, by which its levels are put 0.15 eV higher at the interface than in its middle. The values are less sure for that.", "In the slab of SrTiO₃, the elements' potentials have shifted from the bulk's by amounts that differ by 0.33 eV, and their mean places its edges."]}, "run_times": ["structure search with the learned potential PET-MAD and D3 (45 atoms): 95 s on 16 vCPUs (AMD EPYC).", "r²SCAN+rVV10 potentials and edges of a bulk crystal in our DFT code, 2 runs (4 to 5 atoms): 4 to 7 s each on 16 vCPUs (AMD EPYC, Intel Xeon).", "HSE06 band edges of a bulk crystal in our DFT code, 2 runs (4 to 5 atoms): 5 to 8 s each on 16 vCPUs (AMD EPYC, Intel Xeon).", "r²SCAN+rVV10 relaxation of a slab in our DFT code, 5 runs (20 to 45 atoms): 21 to 106 s each on 16 vCPUs (AMD EPYC).", "r²SCAN+rVV10 single point of a slab in our DFT code, 5 runs (20 to 45 atoms): 12 to 65 s each on 16 vCPUs (AMD EPYC, Intel Xeon)."]}